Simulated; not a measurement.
{"formula": "Fr3(HSeO4)(SeO4)", "space_group": "Cm", "property": "orbital make-up of the electronic states", "method": {"name": "r²SCAN, with Löwdin's projections of the states", "program": "our DFT code", "known_error": "In our tests on 61 crystals, our DFT code and VASP agreed within 0.05 eV on a centre and 1 point on a share nine times in ten, but another choice of orbitals often changes a share by 10 to 60% of itself, and typically moves a centre by 0.1 eV, or by 0.3 for an early metal's d and 0.7 for a metal's p."}, "notes": ["Our DFT code projects the states on free atoms' orbitals, made orthogonal by Löwdin's method, and our own script averages over energy, so counts and shares are approximate.", "A shell's centre is the mean energy of the middle 80% of its filled states, over all its element's atoms, and its marks are the means around their 10% and 90% points. Its count includes its share of the bonds, so a formally empty shell has one too.", "What a shell has below the lowest energy that is counted, as in the 2s bands of N, O and F, is left out, so its count can be short.", "Energies are from the valence-band top, and states are counted down to −12 eV. A shell may have gaps between its marks, so its centre is a mean and needn't be a level. Weight in a distant band can pull a mark far out, and the centre too.", "The shares of the highest filled and the lowest empty state are means over any states that are degenerate with them. Those within 0.3 eV can differ, since a flatter band nearby can outweigh that state.", "These states are calculated without spin–orbit coupling, which would split Se 4p.", "The remaining notes are on the crystal's structure and ground state.", "Nearly all the compounds of Fr from which the hull is built are copies of like elements' compounds, so a missing competing phase is likelier than usual.", "The gap in r²SCAN is typically 20 to 30% too narrow, by our tests."], "caution": "Some of these results are doubtful; see the notes after them.", "structure": {"cell": {"a": 11.146, "b": 6.535, "c": 8.562, "beta": 111.97}, "sites": [["Fr", "2a", 0, 0, 0], ["Fr", "2a", 0.1974, 0, 0.6006], ["Fr", "2a", 0.3958, 0, 0.2205], ["H", "2a", 0.6746, 0, 0.611], ["Se", "2a", 0.6278, 0, 0.8487], ["Se", "2a", 0.7688, 0, 0.3757], ["O", "2a", 0.4893, 0, 0.8709], ["O", "2a", 0.5875, 0, 0.6311], ["O", "2a", 0.7993, 0, 0.5833], ["O", "2a", 0.9059, 0, 0.3461], ["O", "4b", 0.1836, 0.293, 0.296], ["O", "4b", 0.2121, 0.2918, 0.9162]], "relaxed_in": "r²SCAN", "starting_structure": "a guess, made by putting other elements into another crystal's structure, with its cell estimated from like compounds, by learned potentials and a fit to DFT's volumes"}, "values": {"filled_shells": {"H 1s": {"electrons_per_atom": 0.4, "centre_eV": -7.11, "lower_mark_eV": -9.9, "upper_mark_eV": -3.6}, "Se 4p": {"electrons_per_atom": 1.4, "centre_eV": -4.95, "lower_mark_eV": -6.5, "upper_mark_eV": -3.4}, "O 2p": {"electrons_per_atom": 4.9, "centre_eV": -1.99, "lower_mark_eV": -5.9, "upper_mark_eV": -0.2}}, "shares_within_0.3_eV_of_the_valence_band_top_percent": {"O 2p": 98, "the rest": 2}, "shares_within_0.3_eV_of_the_conduction_band_bottom_percent": {"O 2p": 28, "H 1s": 1, "the rest": 71}, "shares_of_the_highest_filled_state_percent": {"O 2p": 97, "the rest": 3}, "shares_of_the_lowest_empty_state_percent": {"O 2p": 25, "H 1s": 1, "the rest": 75}}, "ground_state": {"method": "r²SCAN", "program": "our DFT code", "energy_above_hull_meV_per_atom": 0, "magnetic_order": "none"}, "notes_on_the_results": {"notes": ["The rest of the states lies in shells that aren't named, such as most elements' outer s, or in no orbital, as between the atoms. At the conduction-band bottom it is so large that the named shells are a poor description. Most metals' empty p shells aren't projected on, so their neighbours' counts and shares take in part of that weight."]}, "run_times": {"this_property": ["Our DFT code, r²SCAN single point with density of states (14 atoms, 100 k-points, 700-point k-mesh for the density of states): 89 s on 16 vCPUs (Intel Xeon)."]}}